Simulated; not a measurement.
{"material": "Fm-3m CrN(100) on R-3m Cs₂O(10-14)", "family": "junctions of semiconductors and insulators", "design": {"substrate": "Cs2O", "film": "CrN", "fit": 1}, "method": "One abrupt interface between two stoichiometric slabs in vacuum, at 0 K, with the film strained to the substrate. The bulk runs that line the slabs up are on that build too, but HSE06's edges are from an earlier one, and keep the places that they have there against the middle of r²SCAN+rVV10's gap. Indices are on the axes of each space group's standard setting. Each crystal was relaxed beforehand in r²SCAN+rVV10 in VASP. The learned potential PET-MAD ranked its faces and endings, and with D3 chose the arrangement, and but for magnetic metals and some other magnets set the film's thinning and inner displacements and each slab's far face, which DFT holds as they are. On earlier builds of our DFT code (PAW, 480 eV, dipole correction), r²SCAN+rVV10 first relaxed up to 6 Å on each side of the interface, and the same atoms of each slab alone, for up to three pairs of endings. The values are those of the pair with the highest work of separation less the cost of its two cuts, which is the potential's less what the bare slabs gain in DFT. Band edges are those of the unstrained bulk crystals in HSE06, plus any spin–orbit shift, lined up by the atoms' potentials in each slab's middle, and followed to the interface along any field there. The spin–orbit shifts of Cs₂O are from r²SCAN in VASP.", "check_against_measurements": {"summary": "The valence offsets were compared with published measurements on 103 pairs, whatever face was measured, and the conduction offsets on 40, many of them derived from measured gaps. They were 0.91 and 0.93 eV off (root mean square). Half of the valence offsets were within 0.38 eV, but 19 missed by over 1 eV, and the worst by 3.9 eV. Sorted afterwards, those with a face that is said to be made neutral by a partly filled plane, or with a warning of a field, did no better than predicting no change, and those with a gap of over 6 eV were about 1.2 eV off. The work and the dipole are unchecked. About a fifth of the library was added after this comparison: most of its magnets, ordered alloys and semimetals, every crystal of over 24 atoms, and those with Pr, Nd or a noble gas.", "properties": {"valence offset": {"bar": "missed, with a mean error in a change of 0.92 eV, against a bar of 0.35 and 1.76 for predicting no change", "least_change_taken_as_resolved": "0.95 eV"}, "conduction offset": {"bar": "missed, with a mean error in a change of 0.70 eV, against a bar of 0.35 and 1.42 for predicting no change", "least_change_taken_as_resolved": "0.95 eV"}}}, "known_limit": "Our DFT code often warns that a k-mesh, which is shifted off Γ, lacks the crystal's symmetry. For 107 bulk crystals with that warning, the HSE06 gaps were within 0.1 eV of VASP's. Its effect on the slabs is untested.", "warnings": ["Real CrN has another antiferromagnetic order than this one.", "HSE06 can miss a magnet's gap by over 1 eV. It makes those of iron(III)'s and chromium(III)'s oxides too wide, and those of manganese(II)'s compounds too narrow.", "Nothing tests how far the two crystals would react in time, or whether this interface could be grown. Other faces, endings or oxygen contents can give very different values."], "caution": "Some of these results are doubtful; see the notes after them.", "substrate": {"formula": "Cs2O", "space_group": "R-3m", "lattice_lengths_A": [4.155, 4.155, 19.272], "face": "(10-14)", "cells_in_the_ending": 1, "outer_planes_before_relaxing": "Cs₂O, Cs₂O at 2.9 Å", "on_the_relaxed_bare_face": "each element's outermost atom lies at a depth of 0.0 Å for Cs and 0.6 Å for O", "hse06_gap_eV": 2.27, "r2scan_rvv10_gap_without_spin_orbit_coupling_eV": 1.58, "spin_orbit_coupling_included": true, "bare_ionisation_energy_eV": 2.62, "bare_electron_affinity_eV": 0.35}, "film": {"formula": "CrN", "space_group": "Fm-3m", "lattice_lengths_A": [4.15, 4.15, 4.15], "face": "(100)", "cells_in_the_ending": 1, "outer_planes_before_relaxing": "Cr₂N₂, Cr₂N₂ at 2.1 Å", "on_the_relaxed_bare_face": "each element's outermost atom lies at a depth of 0.0 Å for N and 0.1 Å for Cr", "space_group_note": "The group is that without the spins. The cell was relaxed in a magnetic order of lower symmetry.", "note": "The lattice lengths are the unstrained crystal's, and the bare levels the strained film's.", "hse06_gap_eV": 1.6, "r2scan_rvv10_gap_without_spin_orbit_coupling_eV": 0.32, "spin_orbit_coupling_included": false, "bare_ionisation_energy_eV": 4.8, "bare_electron_affinity_eV": 3.2}, "fit": "4 cells of CrN(100) on 2 of Cs₂O(10-14), with [010] along [20-2-1], in 66.6 Å² and 218 atoms; the film is strained by +0.9% and −4.1% in the plane and +1.8% along its normal", "values": {"valence_offset_eV": 1.29, "conduction_offset_eV": 0.62, "work_of_separation_J_per_m2": 0.96, "shortest_distance_across_A": 1.96, "interface_dipole_eV": 3.47, "alignment": "staggered (type II), with the lower conduction edge in Cs₂O and the higher valence edge in CrN"}, "standard_errors": {"valence_offset_eV": 0.07, "conduction_offset_eV": 0.07, "interface_dipole_eV": 0.07}, "definitions": {"valence_offset_eV": "The film's valence edge less the substrate's.", "conduction_offset_eV": "The film's conduction edge less the substrate's.", "work_of_separation_J_per_m2": "The energy to part the interface into two relaxed slabs, with the film still strained.", "shortest_distance_across_A": "The shortest distance between an atom of the substrate and one of the film.", "interface_dipole_eV": "How far joining raises the film's levels against the substrate's, from where a common vacuum level puts them.", "standard_errors": "Rough allowances for tied endings, a field in a slab, charge in r²SCAN's bands or a semimetal's gap on the k-mesh. They aren't statistical, and leave out the method's own error."}, "search": ["the learned potential PET-MAD, with D3's dispersion, relaxed 32 placings, and has a work of separation of 0.43 J/m² for this one", "Cs₂O ends, before relaxing and in one cell of its face, in Cs₂O, Cs₂O at 2.9 Å", "CrN ends, before relaxing and in one cell of its face, in Cr₂N₂, Cr₂N₂ at 2.1 Å", "the potential has no spin, and was given Al in place of Cr", "in the search, magnetic CrN kept its bulk's structure throughout"], "other_endings": [], "bonding": "shortest distance across 1.96 Å (Cr–O, the film's atom first); contacts within 1.17 times their covalent radii and 0.7 Å of both atoms' shortest: Cr–O 3.0 per nm² at 1.96 Å, Cr–Cs 6.0 per nm² at 2.93–2.96 Å, N–Cs 24.0 per nm² at 3.24–3.59 Å", "magnetism": ["bulk CrN is antiferromagnetic, with 2.8 µB on Cr, which came lowest from 3 collinear starts in VASP's r²SCAN before it was relaxed, by 23 meV for each magnetic atom; longer and non-collinear orders weren't tried, and the real crystal's may differ", "in our DFT code, by Hirshfeld's partition and not in VASP's spheres, its magnetic atoms nearest the interface have 2.4 to 2.6 µB on Cr, against 2.5 µB on Cr at the bare face; inside the slab they have 2.5 µB on Cr", "CrN's cells are counted as magnetic ones, and its slab's moments needn't cancel", "with spins started as in the bulk, the joined cell has 0.1 µB, and its parts 0.0"], "moments_of_the_structures_atoms_bohr_magnetons": [0.02, -0.0, 0.02, 0.0, -0.0, 0.0, 0.0, 0.0, 0.0, 0.0, 0.0, 0.0, 0.0, 0.0, -0.0, 0.0, -0.0, 0.0, 0.01, -0.06, -0.01, 0.02, -0.0, 0.02, 0.0, -0.0, 0.0, 0.0, 0.0, 0.0, 0.0, -0.0, 0.0, 0.0, -0.0, 0.0, -0.0, 0.0, -0.0, -0.01, 0.06, 0.01, 2.61, 0.01, -2.61, -0.01, 2.52, 0.03, -2.52, -0.03, 2.53, -0.0, -2.53, 0.0, 2.53, -0.0, -2.53, 0.0, 2.53, 0.0, -2.53, -0.0, 2.53, 0.0, -2.53, 0.0, 2.53, 0.0, -2.53, -0.0, 2.52, 0.01, -2.52, -0.01, 2.5, -0.0, -2.51, 0.0, 2.46, -0.02, -2.44, 0.02, 2.41, -0.01, -2.56, 0.02, 2.61, 0.01, -2.61, -0.01, 2.52, 0.03, -2.52, -0.03, 2.53, -0.0, -2.53, 0.0, 2.53, -0.0, -2.53, 0.0, 2.53, 0.0, -2.53, -0.0, 2.53, -0.0, -2.53, 0.0, 2.53, -0.0, -2.53, -0.0, 2.52, 0.0, -2.52, -0.01, 2.51, -0.0, -2.5, 0.0, 2.44, -0.02, -2.45, 0.01, 2.52, -0.03, -2.41, 0.01, 2.61, 0.01, -2.61, -0.01, 2.52, 0.03, -2.52, -0.03, 2.53, -0.0, -2.53, 0.0, 2.53, -0.0, -2.53, 0.0, 2.53, 0.0, -2.53, -0.0, 2.53, -0.0, -2.53, 0.0, 2.53, 0.0, -2.53, 0.0, 2.51, 0.01, -2.52, -0.0, 2.51, -0.0, -2.51, 0.0, 2.45, -0.01, -2.49, 0.01, 2.43, -0.03, -2.52, 0.03, 2.61, 0.01, -2.61, -0.01, 2.52, 0.03, -2.52, -0.03, 2.53, -0.0, -2.53, 0.0, 2.53, -0.0, -2.53, 0.0, 2.53, 0.0, -2.53, -0.0, 2.53, -0.0, -2.53, -0.0, 2.53, 0.0, -2.53, -0.0, 2.52, 0.01, -2.51, -0.01, 2.51, -0.0, -2.51, 0.0, 2.49, -0.01, -2.46, 0.02, 2.56, -0.02, -2.43, 0.03], "structure": {"cell_A": [[0.0, 8.018, 0.0], [-8.309, 0.0, 0.0], [0.0, 0.0, 56.0]], "symbols": "Cs O Cs Cs O Cs Cs O Cs Cs O Cs Cs O Cs Cs O Cs Cs O Cs Cs O Cs Cs O Cs Cs O Cs Cs O Cs Cs O Cs Cs O Cs Cs O Cs Cr N Cr N Cr N Cr N Cr N Cr N Cr N Cr N Cr N Cr N Cr N Cr N Cr N Cr N Cr N Cr N Cr N Cr N Cr N Cr N Cr N Cr N Cr N Cr N Cr N Cr N Cr N Cr N Cr N Cr N Cr N Cr N Cr N Cr N Cr N Cr N Cr N Cr N Cr N Cr N Cr N Cr N Cr N Cr N Cr N Cr N Cr N Cr N Cr N Cr N Cr N Cr N Cr N Cr N Cr N Cr N Cr N Cr N Cr N Cr N Cr N Cr N Cr N Cr N Cr N Cr N Cr N Cr N Cr N Cr N Cr N Cr N Cr N Cr N Cr N Cr N Cr N Cr N Cr N Cr N Cr N Cr N Cr N Cr N Cr N Cr N Cr N Cr N", "substrate_atoms": 42, "positions_from_the_learned_potential_A": [[-2.1, 0.74, 7.02], [-4.18, 2.34, 7.7], [-2.09, 4.39, 7.33], [-4.15, 3.23, 10.28], [-2.08, 5.19, 10.04], [-0.0, 7.13, 10.12], [-2.08, 5.49, 12.94], [-4.15, 7.42, 12.99], [-2.08, 1.34, 13.04], [-4.15, 7.64, 15.82], [-2.08, 1.56, 15.87], [-0.0, 3.49, 15.93], [-2.08, 1.78, 18.7], [-4.15, 3.71, 18.76], [-2.08, 5.65, 18.81], [-4.13, 4.04, 21.64], [-2.07, 5.93, 21.64], [-8.3, 7.93, 21.42], [-2.03, 6.78, 24.39], [-4.08, 0.76, 23.96], [-2.01, 2.39, 24.57], [-6.25, 0.74, 7.02], [-0.02, 2.34, 7.7], [-6.24, 4.39, 7.33], [-8.31, 3.23, 10.28], [-6.24, 5.19, 10.04], [-4.16, 7.13, 10.12], [-6.23, 5.49, 12.94], [-8.31, 7.42, 12.99], [-6.23, 1.34, 13.04], [-8.31, 7.64, 15.82], [-6.23, 1.56, 15.87], [-4.15, 3.49, 15.93], [-6.23, 1.78, 18.7], [-8.31, 3.71, 18.76], [-6.23, 5.65, 18.81], [-8.29, 4.05, 21.65], [-6.23, 5.94, 21.63], [-4.14, 7.92, 21.44], [-6.18, 6.78, 24.38], [-8.24, 0.77, 23.95], [-6.17, 2.39, 24.58], [-2.73, 3.6, 48.98], [-2.73, 1.6, 48.98], [-0.65, 1.6, 48.98], [-4.8, 3.6, 48.98], [-2.65, 1.52, 46.87], [-0.57, 1.52, 46.87], [-4.73, 3.53, 46.87], [-2.65, 3.53, 46.87], [-0.5, 1.45, 44.76], [-4.65, 3.45, 44.76], [-2.58, 3.45, 44.76], [-2.58, 1.45, 44.76], [-4.58, 3.38, 42.65], [-2.5, 3.38, 42.65], [-2.5, 1.38, 42.65], [-0.42, 1.38, 42.65], [-2.42, 3.31, 40.54], [-2.42, 1.31, 40.54], [-0.35, 1.31, 40.54], [-4.5, 3.31, 40.54], [-2.35, 1.23, 38.44], [-0.27, 1.23, 38.44], [-4.43, 3.24, 38.44], [-2.35, 3.24, 38.44], [-0.2, 1.16, 36.33], [-4.35, 3.16, 36.33], [-2.27, 3.16, 36.33], [-2.27, 1.16, 36.33], [-4.28, 3.09, 34.22], [-2.2, 3.09, 34.22], [-2.2, 1.09, 34.22], [-0.12, 1.09, 34.22], [-2.12, 3.02, 32.11], [-2.12, 1.01, 32.11], [-0.05, 1.01, 32.11], [-4.2, 3.02, 32.11], [-2.05, 0.94, 30.0], [-8.28, 0.94, 30.0], [-4.13, 2.95, 30.0], [-2.05, 2.95, 30.0], [-6.13, 2.87, 27.89], [-4.05, 2.87, 27.89], [-4.05, 0.87, 27.89], [-1.97, 0.87, 27.89], [-0.65, 5.6, 48.98], [-0.65, 3.6, 48.98], [-6.88, 3.6, 48.98], [-2.73, 5.6, 48.98], [-0.57, 3.53, 46.87], [-6.81, 3.53, 46.87], [-2.65, 5.53, 46.87], [-0.57, 5.53, 46.87], [-6.73, 3.45, 44.76], [-2.58, 5.46, 44.76], [-0.5, 5.46, 44.76], [-0.5, 3.45, 44.76], [-2.5, 5.39, 42.65], [-0.42, 5.39, 42.65], [-0.42, 3.38, 42.65], [-6.65, 3.38, 42.65], [-0.35, 5.31, 40.54], [-0.35, 3.31, 40.54], [-6.58, 3.31, 40.54], [-2.42, 5.31, 40.54], [-0.27, 3.24, 38.44], [-6.5, 3.24, 38.44], [-2.35, 5.24, 38.44], [-0.27, 5.24, 38.44], [-6.43, 3.16, 36.33], [-2.27, 5.17, 36.33], [-0.2, 5.17, 36.33], [-0.2, 3.16, 36.33], [-2.2, 5.1, 34.22], [-0.12, 5.1, 34.22], [-0.12, 3.09, 34.22], [-6.35, 3.09, 34.22], [-0.05, 5.02, 32.11], [-0.05, 3.02, 32.11], [-6.28, 3.02, 32.11], [-2.12, 5.02, 32.11], [-8.28, 2.95, 30.0], [-6.2, 2.95, 30.0], [-2.05, 4.95, 30.0], [-8.28, 4.95, 30.0], [-4.05, 4.88, 27.89], [-1.97, 4.88, 27.89], [-1.97, 2.87, 27.89], [-8.21, 2.87, 27.89], [-6.88, 7.61, 48.98], [-6.88, 5.6, 48.98], [-4.8, 5.6, 48.98], [-0.65, 7.61, 48.98], [-6.81, 5.53, 46.87], [-4.73, 5.53, 46.87], [-0.57, 7.54, 46.87], [-6.81, 7.54, 46.87], [-4.65, 5.46, 44.76], [-0.5, 7.46, 44.76], [-6.73, 7.46, 44.76], [-6.73, 5.46, 44.76], [-0.42, 7.39, 42.65], [-6.65, 7.39, 42.65], [-6.65, 5.39, 42.65], [-4.58, 5.39, 42.65], [-6.58, 7.32, 40.54], [-6.58, 5.31, 40.54], [-4.5, 5.31, 40.54], [-0.35, 7.32, 40.54], [-6.5, 5.24, 38.44], [-4.43, 5.24, 38.44], [-0.27, 7.25, 38.44], [-6.5, 7.25, 38.44], [-4.35, 5.17, 36.33], [-0.2, 7.17, 36.33], [-6.43, 7.17, 36.33], [-6.43, 5.17, 36.33], [-0.12, 7.1, 34.22], [-6.35, 7.1, 34.22], [-6.35, 5.1, 34.22], [-4.28, 5.1, 34.22], [-6.28, 7.03, 32.11], [-6.28, 5.02, 32.11], [-4.2, 5.02, 32.11], [-0.05, 7.03, 32.11], [-6.2, 4.95, 30.0], [-4.13, 4.95, 30.0], [-8.28, 6.96, 30.0], [-6.2, 6.96, 30.0], [-1.97, 6.88, 27.89], [-8.21, 6.88, 27.89], [-8.21, 4.88, 27.89], [-6.13, 4.88, 27.89], [-4.8, 1.6, 48.98], [-4.8, 7.61, 48.98], [-2.73, 7.61, 48.98], [-6.88, 1.6, 48.98], [-4.73, 7.54, 46.87], [-2.65, 7.54, 46.87], [-6.81, 1.52, 46.87], [-4.73, 1.52, 46.87], [-2.58, 7.46, 44.76], [-6.73, 1.45, 44.76], [-4.65, 1.45, 44.76], [-4.65, 7.46, 44.76], [-6.65, 1.38, 42.65], [-4.58, 1.38, 42.65], [-4.58, 7.39, 42.65], [-2.5, 7.39, 42.65], [-4.5, 1.31, 40.54], [-4.5, 7.32, 40.54], [-2.42, 7.32, 40.54], [-6.58, 1.31, 40.54], [-4.43, 7.25, 38.44], [-2.35, 7.25, 38.44], [-6.5, 1.23, 38.44], [-4.43, 1.23, 38.44], [-2.27, 7.17, 36.33], [-6.43, 1.16, 36.33], [-4.35, 1.16, 36.33], [-4.35, 7.17, 36.33], [-6.35, 1.09, 34.22], [-4.28, 1.09, 34.22], [-4.28, 7.1, 34.22], [-2.2, 7.1, 34.22], [-4.2, 1.01, 32.11], [-4.2, 7.03, 32.11], [-2.12, 7.03, 32.11], [-6.28, 1.01, 32.11], [-4.13, 6.96, 30.0], [-2.05, 6.96, 30.0], [-6.2, 0.94, 30.0], [-4.13, 0.94, 30.0], [-8.21, 0.87, 27.89], [-6.13, 0.87, 27.89], [-6.13, 6.88, 27.89], [-4.05, 6.88, 27.89]], "relaxed_positions_A": [[-2.1, 0.74, 7.02], [-4.18, 2.34, 7.7], [-2.09, 4.39, 7.33], [-4.15, 3.23, 10.28], [-2.08, 5.19, 10.04], [-0.0, 7.13, 10.12], [-2.08, 5.49, 12.94], [-4.15, 7.42, 12.99], [-2.08, 1.34, 13.04], [-4.15, 7.64, 15.82], [-2.08, 1.56, 15.87], [0.0, 3.49, 15.93], [-2.08, 1.78, 18.7], [-4.15, 3.71, 18.76], [-2.08, 5.65, 18.81], [-4.14, 4.14, 21.58], [-2.06, 6.13, 21.55], [-8.29, 7.94, 21.82], [-2.05, 6.19, 24.5], [-4.13, 0.19, 24.95], [-2.05, 1.96, 24.49], [-6.25, 0.74, 7.02], [-0.02, 2.34, 7.7], [-6.24, 4.39, 7.33], [-8.31, 3.23, 10.28], [-6.24, 5.19, 10.04], [-4.16, 7.13, 10.12], [-6.23, 5.49, 12.94], [-8.31, 7.42, 12.99], [-6.23, 1.34, 13.04], [-8.31, 7.64, 15.82], [-6.23, 1.56, 15.87], [-4.15, 3.49, 15.93], [-6.23, 1.78, 18.7], [-8.31, 3.71, 18.76], [-6.23, 5.65, 18.81], [-8.3, 4.14, 21.58], [-6.21, 6.13, 21.55], [-4.13, 7.94, 21.82], [-6.2, 6.19, 24.5], [-8.28, 0.19, 24.95], [-6.21, 1.96, 24.49], [-2.81, 2.98, 48.27], [-2.81, 0.97, 48.27], [-0.73, 0.97, 48.27], [-4.89, 2.98, 48.27], [-2.73, 0.9, 46.16], [-0.66, 0.9, 46.16], [-4.81, 2.91, 46.16], [-2.73, 2.91, 46.16], [-0.58, 0.83, 44.05], [-4.74, 2.83, 44.05], [-2.66, 2.83, 44.05], [-2.66, 0.83, 44.05], [-4.66, 2.76, 41.94], [-2.58, 2.76, 41.94], [-2.58, 0.76, 41.94], [-0.51, 0.76, 41.94], [-2.51, 2.69, 39.83], [-2.51, 0.68, 39.83], [-0.43, 0.68, 39.83], [-4.58, 2.69, 39.83], [-2.43, 0.61, 37.72], [-0.35, 0.61, 37.72], [-4.51, 2.62, 37.72], [-2.43, 2.62, 37.72], [-0.28, 0.54, 35.61], [-4.43, 2.54, 35.61], [-2.36, 2.54, 35.61], [-2.36, 0.54, 35.61], [-4.36, 2.47, 33.5], [-2.28, 2.47, 33.5], [-2.28, 0.47, 33.5], [-0.2, 0.47, 33.5], [-2.2, 2.38, 31.45], [-2.21, 0.39, 31.44], [-0.13, 0.39, 31.4], [-4.28, 2.39, 31.43], [-2.13, 0.32, 29.31], [-8.36, 0.31, 29.36], [-4.2, 2.28, 29.32], [-2.15, 2.33, 29.35], [-6.19, 2.22, 27.43], [-4.14, 2.25, 27.24], [-4.13, 0.22, 26.91], [-2.07, 0.24, 27.24], [-0.73, 4.98, 48.27], [-0.73, 2.98, 48.27], [-6.96, 2.98, 48.27], [-2.81, 4.98, 48.27], [-0.66, 2.91, 46.16], [-6.89, 2.91, 46.16], [-2.73, 4.91, 46.16], [-0.66, 4.91, 46.16], [-6.81, 2.83, 44.05], [-2.66, 4.84, 44.05], [-0.58, 4.84, 44.05], [-0.58, 2.83, 44.05], [-2.58, 4.77, 41.94], [-0.51, 4.77, 41.94], [-0.51, 2.76, 41.94], [-6.74, 2.76, 41.94], [-0.43, 4.69, 39.83], [-0.43, 2.69, 39.83], [-6.66, 2.69, 39.83], [-2.51, 4.69, 39.83], [-0.35, 2.62, 37.72], [-6.59, 2.62, 37.72], [-2.43, 4.62, 37.72], [-0.35, 4.62, 37.72], [-6.51, 2.54, 35.61], [-2.36, 4.55, 35.61], [-0.28, 4.55, 35.61], [-0.28, 2.54, 35.61], [-2.28, 4.47, 33.5], [-0.2, 4.47, 33.5], [-0.2, 2.47, 33.5], [-6.44, 2.47, 33.5], [-0.12, 4.39, 31.43], [-0.12, 2.39, 31.43], [-6.35, 2.38, 31.45], [-2.21, 4.39, 31.43], [-8.36, 2.28, 29.32], [-6.3, 2.33, 29.35], [-2.13, 4.32, 29.36], [-8.38, 4.33, 29.33], [-4.12, 4.24, 27.36], [-2.06, 4.25, 27.25], [-2.04, 2.22, 27.43], [-8.29, 2.26, 27.24], [-6.96, 6.99, 48.27], [-6.96, 4.98, 48.27], [-4.89, 4.98, 48.27], [-0.73, 6.99, 48.27], [-6.89, 4.91, 46.16], [-4.81, 4.91, 46.16], [-0.66, 6.91, 46.16], [-6.89, 6.91, 46.16], [-4.74, 4.84, 44.05], [-0.58, 6.84, 44.05], [-6.81, 6.84, 44.05], [-6.81, 4.84, 44.05], [-0.51, 6.77, 41.94], [-6.74, 6.77, 41.94], [-6.74, 4.77, 41.94], [-4.66, 4.77, 41.94], [-6.66, 6.7, 39.83], [-6.66, 4.69, 39.83], [-4.58, 4.69, 39.83], [-0.43, 6.7, 39.83], [-6.59, 4.62, 37.72], [-4.51, 4.62, 37.72], [-0.35, 6.62, 37.72], [-6.59, 6.62, 37.72], [-4.43, 4.55, 35.61], [-0.28, 6.55, 35.61], [-6.51, 6.55, 35.61], [-6.51, 4.55, 35.61], [-0.2, 6.48, 33.5], [-6.44, 6.48, 33.5], [-6.44, 4.47, 33.5], [-4.36, 4.47, 33.5], [-6.36, 6.4, 31.45], [-6.36, 4.39, 31.43], [-4.28, 4.39, 31.43], [-0.13, 6.4, 31.44], [-6.28, 4.32, 29.36], [-4.23, 4.33, 29.33], [-8.37, 6.35, 29.35], [-6.3, 6.34, 29.36], [-2.03, 6.26, 27.43], [-8.29, 6.25, 27.26], [-8.27, 4.24, 27.36], [-6.22, 4.25, 27.25], [-4.89, 0.97, 48.27], [-4.89, 6.99, 48.27], [-2.81, 6.99, 48.27], [-6.96, 0.97, 48.27], [-4.81, 6.91, 46.16], [-2.73, 6.91, 46.16], [-6.89, 0.9, 46.16], [-4.81, 0.9, 46.16], [-2.66, 6.84, 44.05], [-6.81, 0.83, 44.05], [-4.74, 0.83, 44.05], [-4.74, 6.84, 44.05], [-6.74, 0.76, 41.94], [-4.66, 0.76, 41.94], [-4.66, 6.77, 41.94], [-2.58, 6.77, 41.94], [-4.58, 0.68, 39.83], [-4.58, 6.7, 39.83], [-2.51, 6.7, 39.83], [-6.66, 0.68, 39.83], [-4.51, 6.62, 37.72], [-2.43, 6.62, 37.72], [-6.59, 0.61, 37.72], [-4.51, 0.61, 37.72], [-2.36, 6.55, 35.61], [-6.51, 0.54, 35.61], [-4.43, 0.54, 35.61], [-4.43, 6.55, 35.61], [-6.44, 0.47, 33.5], [-4.36, 0.47, 33.5], [-4.36, 6.48, 33.5], [-2.28, 6.48, 33.5], [-4.28, 0.39, 31.4], [-4.28, 6.4, 31.44], [-2.2, 6.4, 31.45], [-6.36, 0.39, 31.44], [-4.21, 6.35, 29.35], [-2.15, 6.34, 29.36], [-6.28, 0.32, 29.31], [-4.21, 0.31, 29.36], [-8.28, 0.22, 26.91], [-6.22, 0.24, 27.24], [-6.19, 6.26, 27.43], [-4.14, 6.25, 27.26]], "largest_force_eV_per_A": 0.073}, "notes_on_the_results": {"warnings": ["The slab of Cs₂O carries a field, by which its levels are put 0.50 eV lower at the interface than in its middle. The values are less sure for that."]}, "run_times": ["structure search with the learned potential PET-MAD and D3 (218 atoms): 219 s on 16 vCPUs (Intel Xeon).", "r²SCAN+rVV10 potentials and edges of a bulk crystal in our DFT code, 2 runs (3 to 4 atoms): 3 to 5 s each on 16 vCPUs (AMD EPYC).", "HSE06 band edges of a bulk crystal in our DFT code, 2 runs (3 to 4 atoms): 13 to 26 s each on 16 vCPUs (Intel Xeon).", "r²SCAN+rVV10 relaxation of a slab in our DFT code, 4 runs (42 to 218 atoms): 36 to 3,997 s each on 16 vCPUs (Intel Xeon).", "r²SCAN+rVV10 relaxation of a slab in our DFT code (218 atoms): 15,052 s on 16 vCPUs (Intel Xeon).", "r²SCAN+rVV10 single point of a slab in our DFT code (218 atoms): 3,817 s on 60 vCPUs (Intel Xeon).", "r²SCAN+rVV10 single point of a slab in our DFT code, 2 runs (42 to 176 atoms): 13 to 165 s each on 16 vCPUs (AMD EPYC, Intel Xeon).", "r²SCAN+rVV10 single point of a slab, with spin, in our DFT code, 2 runs (218 atoms): 401 to 638 s each on 32 vCPUs (AMD EPYC, Intel Xeon).", "r²SCAN+rVV10 single point of a slab in our DFT code (42 atoms): 103 s on 8 vCPUs (Intel Xeon).", "r²SCAN+rVV10 single point of a slab, with spin, in our DFT code (176 atoms): 84 s on 16 vCPUs (Intel Xeon).", "potentials and band edges of a bulk crystal in our DFT code, in r²SCAN+rVV10, 2 runs (3 to 4 atoms): 7 to 8 s each on 16 vCPUs (AMD EPYC, Intel Xeon).", "r²SCAN+rVV10 relaxation of a slab in our DFT code (218 atoms): 1,862 s on 32 vCPUs (AMD EPYC).", "HSE06 band edges of Cs₂O, at listed points and over the zone, in our DFT code (3 atoms): 12 s on 16 vCPUs (AMD EPYC).", "HSE06 band edges of CrN, at listed points and over the zone, in our DFT code (4 atoms): 9 s on 16 vCPUs (AMD EPYC)."]}